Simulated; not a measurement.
{"formula": "ZrTa(PO4)3", "space_group": "R3c", "property": "Raman spectrum", "method": {"name": "harmonic modes at Γ, from force constants, Born charges and Raman tensors by perturbation theory in r²SCAN, with Placzek's formula for a powder's areas at 532 nm and 300 K, off resonance", "program": "The DFT code, with our own scripts for the modes, their symmetries and their areas", "known_error": "In our tests on 40 insulators, half of 110 measured Raman lines were met within 1.4%, and nine in ten within 7%; the line of largest area was the one that is measured strongest in 8 of 10 crystals (whose spectra we took from memory), and no efficiency was set against a measured one."}, "notes": ["Strongest means of largest area. Widths aren't calculated, and a narrow line may stand taller.", "Only a few kinds of bond are examined in naming a mode's motion, so it may also stretch others.", "Polar modes are given at their transverse frequencies, with only the Raman area that is scattered within about 15 cm⁻¹ of those. Their longitudinal and oblique waves scatter at other frequencies, and are left out of the lines, the total and the shares.", "Stability away from Γ wasn't calculated.", "The values leave out spin–orbit coupling.", "The remaining notes are on the crystal's structure and ground state.", "In a wide-gap oxide of Ti, V, Nb, Ta, Mo or W, the gap in r²SCAN is typically 0 to 15% below the measured edge of absorption, by our tests.", "With spin–orbit coupling a gap in r²SCAN is usually too narrow, so it needn't be nearer the real one than the gap without."], "caution": "Some of these results are doubtful; see the notes after them.", "values": {"lines_allowed_by_symmetry": 49, "strongest_line_cm-1": 987, "strongest_line_percent_of_area": 11, "strongest_line_efficiency_1e-9_per_cm_per_sr": 39, "total_efficiency_1e-9_per_cm_per_sr": 350, "lines": [{"frequency_cm-1": 46, "symmetry": "E", "area_percent_of_strongest": null, "kinetic_energy_and_motion": "O 88%; turns PO₄ groups"}, {"frequency_cm-1": 106, "symmetry": "A1", "area_percent_of_strongest": 37, "kinetic_energy_and_motion": "O 50%, Ta 26%, Zr 22%"}, {"frequency_cm-1": 107, "symmetry": "E", "area_percent_of_strongest": 3, "kinetic_energy_and_motion": "O 87%; turns PO₄ groups"}, {"frequency_cm-1": 123, "symmetry": "E", "area_percent_of_strongest": "<1", "kinetic_energy_and_motion": "O 63%, Ta 16%"}, {"frequency_cm-1": 128, "symmetry": "E", "area_percent_of_strongest": 3, "kinetic_energy_and_motion": "O 49%, Ta 25%, P 15%"}, {"frequency_cm-1": 140, "symmetry": "A1", "area_percent_of_strongest": 4, "kinetic_energy_and_motion": "O 62%, P 20%; shifts PO₄ groups"}, {"frequency_cm-1": 149, "symmetry": "E", "area_percent_of_strongest": "<1", "kinetic_energy_and_motion": "O 52%, Ta 26%, P 22%; shifts PO₄ groups"}, {"frequency_cm-1": 160, "symmetry": "E", "area_percent_of_strongest": 4, "kinetic_energy_and_motion": "Zr 38%, O 34%, P 18%"}, {"frequency_cm-1": 162, "symmetry": "A1", "area_percent_of_strongest": 6, "kinetic_energy_and_motion": "O 71%, P 22%; shifts PO₄ groups"}, {"frequency_cm-1": 168, "symmetry": "A1", "area_percent_of_strongest": 9, "kinetic_energy_and_motion": "O 93%; turns PO₄ groups"}, {"frequency_cm-1": 193, "symmetry": "E", "area_percent_of_strongest": 6, "kinetic_energy_and_motion": "O 75%; turns PO₄ groups"}, {"frequency_cm-1": 204, "symmetry": "E", "area_percent_of_strongest": 19, "kinetic_energy_and_motion": "O 85%; turns PO₄ groups"}, {"frequency_cm-1": 233, "symmetry": "E", "area_percent_of_strongest": 12, "kinetic_energy_and_motion": "O 65%, Ta 26%"}, {"frequency_cm-1": 244, "symmetry": "E", "area_percent_of_strongest": 4, "kinetic_energy_and_motion": "O 88%; turns PO₄ groups"}, {"frequency_cm-1": 246, "symmetry": "A1", "area_percent_of_strongest": 3, "kinetic_energy_and_motion": "O 73%"}, {"frequency_cm-1": 266, "symmetry": "E", "area_percent_of_strongest": 92, "kinetic_energy_and_motion": "O 47%, Zr 42%"}, {"frequency_cm-1": 287, "symmetry": "E", "area_percent_of_strongest": 30, "kinetic_energy_and_motion": "O 74%, Zr 16%"}, {"frequency_cm-1": 305, "symmetry": "A1", "area_percent_of_strongest": 8, "kinetic_energy_and_motion": "O 74%, Zr 19%"}, {"frequency_cm-1": 306, "symmetry": "E", "area_percent_of_strongest": "<1", "kinetic_energy_and_motion": "O 78%"}, {"frequency_cm-1": 314, "symmetry": "A1", "area_percent_of_strongest": 4, "kinetic_energy_and_motion": "O 88%"}, {"frequency_cm-1": 319, "symmetry": "E", "area_percent_of_strongest": 16, "kinetic_energy_and_motion": "O 88%"}, {"frequency_cm-1": 352, "symmetry": "E", "area_percent_of_strongest": 43, "kinetic_energy_and_motion": "O 82%; shifts PO₄ groups"}, {"frequency_cm-1": 375, "symmetry": "E", "area_percent_of_strongest": 3, "kinetic_energy_and_motion": "O 99%; bends PO₄ groups"}, {"frequency_cm-1": 407, "symmetry": "E", "area_percent_of_strongest": 9, "kinetic_energy_and_motion": "O 98%; bends PO₄ groups"}, {"frequency_cm-1": 413, "symmetry": "A1", "area_percent_of_strongest": 40, "kinetic_energy_and_motion": "O 96%; bends PO₄ groups"}, {"frequency_cm-1": 413, "symmetry": "E", "area_percent_of_strongest": 13, "kinetic_energy_and_motion": "O 95%; bends PO₄ groups"}, {"frequency_cm-1": 433, "symmetry": "E", "area_percent_of_strongest": 5, "kinetic_energy_and_motion": "O 97%; bends PO₄ groups"}, {"frequency_cm-1": 436, "symmetry": "A1", "area_percent_of_strongest": 11, "kinetic_energy_and_motion": "O 98%; bends PO₄ groups"}, {"frequency_cm-1": 552, "symmetry": "E", "area_percent_of_strongest": "<1", "kinetic_energy_and_motion": "O 55%, P 44%; bends PO₄ groups"}, {"frequency_cm-1": 558, "symmetry": "A1", "area_percent_of_strongest": "<1", "kinetic_energy_and_motion": "O 49%, P 44%; bends PO₄ groups"}, {"frequency_cm-1": 566, "symmetry": "E", "area_percent_of_strongest": 5, "kinetic_energy_and_motion": "P 52%, O 48%; bends PO₄ groups"}, {"frequency_cm-1": 577, "symmetry": "E", "area_percent_of_strongest": 2, "kinetic_energy_and_motion": "O 53%, P 42%; bends PO₄ groups"}, {"frequency_cm-1": 591, "symmetry": "E", "area_percent_of_strongest": 4, "kinetic_energy_and_motion": "O 58%, P 35%; bends PO₄ groups"}, {"frequency_cm-1": 594, "symmetry": "A1", "area_percent_of_strongest": 12, "kinetic_energy_and_motion": "O 58%, P 36%; bends PO₄ groups"}, {"frequency_cm-1": 630, "symmetry": "E", "area_percent_of_strongest": 3, "kinetic_energy_and_motion": "O 62%, P 36%; bends PO₄ groups"}, {"frequency_cm-1": 631, "symmetry": "A1", "area_percent_of_strongest": 4, "kinetic_energy_and_motion": "O 58%, P 42%; bends PO₄ groups"}, {"frequency_cm-1": 650, "symmetry": "E", "area_percent_of_strongest": "<1", "kinetic_energy_and_motion": "O 65%, P 30%; bends PO₄ groups"}, {"frequency_cm-1": 927, "symmetry": "E", "area_percent_of_strongest": 6, "kinetic_energy_and_motion": "O 63%, P 36%; stretches P–O antisymmetrically"}, {"frequency_cm-1": 937, "symmetry": "A1", "area_percent_of_strongest": 5, "kinetic_energy_and_motion": "O 65%, P 35%; stretches P–O antisymmetrically"}, {"frequency_cm-1": 950, "symmetry": "E", "area_percent_of_strongest": 64, "kinetic_energy_and_motion": "O 72%, P 28%; stretches P–O antisymmetrically"}, {"frequency_cm-1": 987, "symmetry": "E", "area_percent_of_strongest": 100, "kinetic_energy_and_motion": "O 72%, P 28%; stretches P–O antisymmetrically"}, {"frequency_cm-1": 1017, "symmetry": "E", "area_percent_of_strongest": 80, "kinetic_energy_and_motion": "O 68%, P 31%; stretches P–O antisymmetrically"}, {"frequency_cm-1": 1084, "symmetry": "E", "area_percent_of_strongest": 72, "kinetic_energy_and_motion": "O 77%, P 23%; stretches P–O"}, {"frequency_cm-1": 1088, "symmetry": "E", "area_percent_of_strongest": 26, "kinetic_energy_and_motion": "O 74%, P 26%; stretches P–O"}, {"frequency_cm-1": 1093, "symmetry": "A1", "area_percent_of_strongest": 8, "kinetic_energy_and_motion": "O 61%, P 39%; stretches P–O antisymmetrically"}, {"frequency_cm-1": 1111, "symmetry": "E", "area_percent_of_strongest": 75, "kinetic_energy_and_motion": "O 79%, P 21%; stretches P–O"}, {"frequency_cm-1": 1118, "symmetry": "A1", "area_percent_of_strongest": 13, "kinetic_energy_and_motion": "O 98%; stretches P–O symmetrically"}, {"frequency_cm-1": 1121, "symmetry": "E", "area_percent_of_strongest": 21, "kinetic_energy_and_motion": "O 78%, P 21%; stretches P–O"}, {"frequency_cm-1": 1234, "symmetry": "A1", "area_percent_of_strongest": 18, "kinetic_energy_and_motion": "O 72%, P 28%; stretches P–O antisymmetrically"}], "optical_modes_by_where_symmetry_allows_them": {"Raman and infrared": "16A1 + 33E", "neither Raman nor infrared": "17A2"}, "mean_electronic_permittivity": 2.97}, "structure": {"cell": {"a": 8.803, "c": 22.515}, "sites": [["Zr", "6a", 0, 0, -0.0003], ["Ta", "6a", 0, 0, 0.2171], ["P", "18b", 0.0585, 0.3797, 0.2767], ["O", "18b", 0.0198, 0.1953, 0.5556], ["O", "18b", 0.047, 0.1998, 0.2671], ["O", "18b", 0.1411, 0.458, 0.6201], ["O", "18b", 0.1759, 0.466, 0.3317]], "relaxed_in": "r²SCAN", "starting_structure": "a guess, made by putting other elements into another crystal's structure, and relaxing or resizing it with learned potentials"}, "ground_state": {"method": "r²SCAN", "program": "dft", "energy_above_hull_meV_per_atom": 0, "magnetic_order": "none"}, "notes_on_the_results": {"notes": ["Its lines under 50 cm⁻¹ aren't counted among the strongest, in the shares or in the efficiencies. They lie close to the laser's own line, and their areas go nearly as the inverse square of an unsure frequency. As calculated, and in percent of the strongest line above 50 cm⁻¹, the area is 3 at 46 cm⁻¹.", "The line at 266 cm⁻¹ is 92% as strong as the strongest, so a small error could make them change places.", "For the three strongest lines above 50 cm⁻¹, the sites with at least 15% of the kinetic energy are: O4 (37%), O2 (31%) and P (28%) in the E line at 987 cm⁻¹; Zr (42%) and O3 (30%) in the E line at 266 cm⁻¹; O4 (33%), P (31%) and O2 (27%) in the E line at 1017 cm⁻¹. An element's sites are numbered in the structure's order."]}, "run_times": {"this_property": ["r²SCAN DFPT Γ-point phonons, permittivity and Born charges with their ground state (34 atoms, 25 k-points, further k-points of its own for the field's response): 94 s on 16 vCPUs (Intel Xeon).", "r²SCAN DFPT Raman tensors and χ⁽²⁾ with their ground state (34 atoms, 2×2×2 k-mesh, further k-points of its own for the field's response): 2.2 min on 16 vCPUs (Intel Xeon).", "Together these used 61 vCPU-minutes."]}}